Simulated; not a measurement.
{"solid": "Cu2P7", "about": "A crystal that was tested as a rival to conductors in their atomic layer deposition. It may be unstable, or no solid at these temperatures. It was relaxed from a database's structure, with no shaking. No other forms were searched, so this needn't be the lowest or the usual one.", "method": "Plane-wave PAW DFT, with no Hubbard U or spin–orbit coupling. rev-vdW-DF2 made the structures, and the other functionals are single points on those. Each energy had a search for lower electronic states, and is extrapolated to no smearing. optB88-vdW is close kin to rev-vdW-DF2, so their agreement shows little, and RPBE has no dispersion, which leaves layered and molecular crystals strained or unbound. Every functional's thermal terms come from rev-vdW-DF2's harmonic phonons (by phonopy), at a fixed volume, with no electronic, magnetic or configurational entropy. Melting, sublimation and other changes of phase are ignored.", "lab_check": "This sort of solid hasn't been checked against measurements here.", "formation_in_eV_an_atom": {"from": "solid Cu and black phosphorus", "static_energy": {"rev-vdW-DF2": -0.115, "r²SCAN+rVV10": -0.152, "optB88-vdW": -0.116, "RPBE": -0.139}, "agreement_on_that": "The methods agree on the sign, and range over 0.04 eV an atom, or 28% of their mean.", "enthalpy_at_298_K": {"rev-vdW-DF2": -0.113, "r²SCAN+rVV10": -0.151, "optB88-vdW": -0.115, "RPBE": -0.137}, "free_energy_at_200_°C": {"rev-vdW-DF2": -0.106, "r²SCAN+rVV10": -0.143, "optB88-vdW": -0.107, "RPBE": -0.13}, "free_energy_at_300_°C": {"rev-vdW-DF2": -0.104, "r²SCAN+rVV10": -0.141, "optB88-vdW": -0.105, "RPBE": -0.128}, "free_energy_at_400_°C": {"rev-vdW-DF2": -0.103, "r²SCAN+rVV10": -0.14, "optB88-vdW": -0.104, "RPBE": -0.126}}, "in_rev-vdW-DF2": {"space_group": "C2/m (12)", "volume_in_Å³_an_atom": 17.91, "shortest_distances_in_Å": {"Cu–P": 2.258, "P–P": 2.196}, "structure": {"cell": {"a_Å": 7.306, "b_Å": 7.306, "c_Å": 14.647, "alpha": 104.95, "beta": 104.95, "gamma": 59.725}, "fractional_positions": "Cu 0.2817 0.2817 0.5730; Cu 0.7183 0.7183 0.4270; Cu 0.3839 0.3839 0.2056; Cu 0.6161 0.6161 0.7944; Cu 0.1561 0.1561 0.9672; Cu 0.8439 0.8439 0.0328; Cu 0.0348 0.0348 0.3525; Cu 0.9652 0.9652 0.6475; P 0.9596 0.4422 0.6226; P 0.5578 0.0404 0.3774; P 0.0404 0.5578 0.3774; P 0.4422 0.9596 0.6226; P 0.9702 0.4412 0.7769; P 0.5588 0.0298 0.2231; P 0.0298 0.5588 0.2231; P 0.4412 0.9702 0.7769; P 0.7759 0.7759 0.5926; P 0.2241 0.2241 0.4074; P 0.8959 0.8959 0.2027; P 0.1041 0.1041 0.7973; P 0.6542 0.6542 0.9570; P 0.3458 0.3458 0.0430; P 0.5286 0.5286 0.3542; P 0.4714 0.4714 0.6458; P 0.6435 0.1714 0.9806; P 0.8286 0.3565 0.0194; P 0.3565 0.8286 0.0194; P 0.1714 0.6435 0.9806; P 0.2705 0.7654 0.5786; P 0.2346 0.7295 0.4214; P 0.7295 0.2346 0.4214; P 0.7654 0.2705 0.5786; P 0.5412 0.2242 0.8284; P 0.7758 0.4588 0.1716; P 0.4588 0.7758 0.1716; P 0.2242 0.5412 0.8284"}, "phonons": {"atoms_in_the_supercell": 108, "highest_in_cm⁻¹_with_no_LO–TO_splitting": 486, "zero_point_energy_in_eV_an_atom": 0.05, "entropy_at_298_K_in_J/K_a_mole_of_formula_units": 216.4}}, "Kohn–Sham_gap_in_eV_on_the_k-mesh,_which_can_miss_the_band_edges_or_a_crossing": {"rev-vdW-DF2": 0.68, "r²SCAN+rVV10": 0.78, "optB88-vdW": 0.74, "RPBE": 0.68}, "run_times": ["rev-vdW-DF2 relaxation of a crystal (36 atoms): 35 s on 16 vCPUs (AMD EPYC).", "rev-vdW-DF2 single point, with a search for lower electronic states (36 atoms): 52 s on 16 vCPUs (AMD EPYC).", "r²SCAN+rVV10 single point, with a search for lower electronic states (36 atoms): 98 s on 16 vCPUs (AMD EPYC).", "optB88-vdW single point, with a search for lower electronic states (36 atoms): 63 s on 16 vCPUs (AMD EPYC).", "RPBE single point, with a search for lower electronic states (36 atoms): 40 s on 16 vCPUs (AMD EPYC).", "rev-vdW-DF2 forces for phonopy's finite displacements, in the DFT code (108 atoms): 1,193 s on 16 vCPUs (AMD EPYC)."]}